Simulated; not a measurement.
{"subject": "Diffusion of C in place of Si, with one Si vacancy, along the coincidence interface of tetragonal WSi2(110) with Ti-terminated TiN(111)", "series": ["Vacancies, alone or with a guest, diffusing along the coincidence interface of tetragonal WSi2(110) with Ti-terminated TiN(111), in which the moving element changes", "Diffusion of C in place of Si, with one Si vacancy, along interfaces of WSi2 (C11b), in which the liner or cap changes"], "method": "Plane-wave PAW r²SCAN, at a cutoff of 510 eV, with no spin–orbit coupling, zero-point energy, tunnelling or entropy. The periodic cell has 135 sites and one defect, 9.0 Å from its images. Its size is fixed, as are the atoms at its second interface, 13.6 Å away through the WSi2 and 9.6 Å on the other side. The perfect crystal's cell has 81 sites, and meshes that are about as dense. The perfect crystal's lowest form was also relaxed in r²SCAN in a cell of 432 sites. That changes its lowest energy by -0.51 eV in r²SCAN, -0.44 eV in PBEsol and -0.43 eV in RPBE, and the segregation energies count from there. The perfect crystal's barriers are still the smaller cell's. A learned potential proposed the defect's forms and the hops between them, some of several atoms at once, from 4.5 Å into the WSi2, where heights are negative, to 1.0 Å beyond the interface. The guest wasn't tried on the sites of the TiN or inside that, where it may lie lower. An optimiser of ours then relaxed on r²SCAN's forces the forms that might be lowest, and the forms and saddles of the lowest routes, aiming at 0.03 eV/Å, on 6 k-points and with a Gaussian smearing of 0.25 eV. Those runs had no spin. It passed by those of the host's hops that the potential, corrected by the case's DFT results, put about 0.3 eV or more under their route's top. Hops in which atoms pass from site to site in a ring round the cell, or that take an antisite about half its width from the rest of the defect, were left out. Each relaxed hop was traced from end to end, in steps that move no atom by more than about 1 Å, so a short one may have no points but its ends and its top. No frequencies were calculated. Each energy is a single point on 35 k-points, with a search for lower electronic states, extrapolated from a smearing of 0.15 eV. There the program solves a few k-points and interpolates to the rest, and the search's trials take a coarser mesh. The other methods are such single points on r²SCAN's deciding structures, on 35 k-points, scaled to their own volume of WSi2: PBEsol (480 eV, lengths × 0.9988) and RPBE (480 eV, lengths × 1.011). Lengths, charges and moments are r²SCAN's. A route is a chain of hops that carries C on without end, at least partly along the named direction, and its migration barrier is its highest point over that defect's lowest form. A guest and its vacancy or extra atom travel together, within about half the cell's width, so routes on which they part are left out. Of the host's atoms only Si was sent from site to site, so forms and routes with antisites weren't sought, though any that turned up count. They could raise or lower the barrier. Each migration barrier counts from the lowest state in its own cell, so where the interface binds the mover it can have a higher one than the crystal and still carry more.", "known_errors": "In random cases without a gap, a second search, twice as hard and on another potential, changed the easiest direction's value by 0.03 eV on average (2% of the mean value), and by over 0.1 eV in 4 of 32, and the other direction's by 0.02 eV on average (1% of the mean value), and by over 0.1 eV in 3 of 32. In tests, mostly of metals' grain boundaries, a new search in a cell of about twice the area changed the easiest direction's value by 0.15 eV on average (8% of the mean value), and by over 0.1 eV in 7 of 12, and the other direction's by 0.13 eV on average (6% of the mean value), and by over 0.1 eV in 3 of 11. One ordered boundary or interface at 0 K isn't a real one, which is more disordered and has many routes. In MoSi2 and WSi2 a defect's energy can converge slowly with the cell's size. So a weak binding's sign may differ at a lower coverage. ", "lab_check": "This sort missed its lab check, of activation energies along wires' interfaces. Differences between liners or caps were off by 0.39 eV, or 128% of their measured size. Real liners and caps are often amorphous, and ours are crystals.", "clean_interface": {"method": "r²SCAN", "surface_cells_of_wire_and_partner": [4, 9], "angle_between_their_shortest_lattice_vectors_deg": 0.2, "wire_strain_percent": 0, "partner_principal_strains_percent": [1.2, 0.4], "wire_thickness_A": 13.6, "partner_thickness_A": 9.6, "wire_atoms_in_a_full_layer": 12, "wire_atoms_added_at_the_interface": 0, "wires_outer_layers": [{"atoms": 12, "spacing_from_the_partners_first_layer_A": 2.34}], "pairs_across_the_interface": {"Si-N": {"shortest_A": 3.49}, "Si-Ti": {"shortest_A": 2.46, "within_3.25_A": {"pairs_per_nm2": 19.7, "mean_A": 2.66}}, "W-N": {"shortest_A": 3.62}, "W-Ti": {"shortest_A": 2.55, "within_3.86_A": {"pairs_per_nm2": 26.8, "mean_A": 3.32}}}, "work_of_separation_J_m2": 4.49, "work_of_parting_one_layer_within_the_wire_J_m2": 4.3, "found_by": "learned potentials' searches over translations and the number of the wire's formula units, with the lowest forms relaxed in r²SCAN. The orientation and termination were chosen, and the interface was kept sharp."}, "in_the_perfect_crystal": [{"defect": "C in place of Si, with one Si vacancy", "searched": {"PET-MAD": {"starts": 42, "forms": 17, "paths": 318}, "r²SCAN": {"forms": 6, "paths": 6, "further_tops_looked_at": 16}}, "forms": [{"form": "A", "C": {"neighbours_A": {"W": [2.21, 2.21, 2.21, 2.21]}, "next_atom_beyond_those_A": 3.35, "Voronoi_volume_A3": 15.2, "from_the_nearest_Si_site_A": 1.29, "Bader_charge_e": -1.15}, "emptiest_Si_site_before_it_was_emptied": {"neighbours_A": {"Si": [2.58, 2.63, 2.63, 2.63, 2.63, 3.21, 3.21, 3.21, 3.21], "W": [2.61, 2.61, 2.61, 2.61, 2.61]}, "next_atom_beyond_those_A": 4.12, "Voronoi_volume_A3": 13.4}, "nearest_atom_to_that_site_now_A": 1.29, "C_to_that_A": 1.29, "over_the_lowest_form_eV": {"r²SCAN": 0.0}}, {"form": "B", "C": {"neighbours_A": {"Si": [1.87, 1.87]}, "next_atom_beyond_those_A": 2.41, "Voronoi_volume_A3": 14.2, "from_the_nearest_Si_site_A": 1.69, "Bader_charge_e": -2.07}, "emptiest_Si_site_before_it_was_emptied": {"neighbours_A": {"Si": [2.58, 2.63, 2.63, 2.63, 2.63, 3.21, 3.21, 3.21, 3.21], "W": [2.61, 2.61, 2.61, 2.61, 2.61]}, "next_atom_beyond_those_A": 4.12, "Voronoi_volume_A3": 13.4}, "nearest_atom_to_that_site_now_A": 1.7, "C_to_that_A": 1.7, "over_the_lowest_form_eV": {"r²SCAN": 0.49}}, {"form": "C", "C": {"neighbours_A": {"Si": [1.93, 1.93]}, "next_atom_beyond_those_A": 2.43, "Voronoi_volume_A3": 14.5, "from_the_nearest_Si_site_A": 1.65, "Bader_charge_e": -1.95}, "emptiest_Si_site_before_it_was_emptied": {"neighbours_A": {"Si": [2.58, 2.63, 2.63, 2.63, 2.63, 3.21, 3.21, 3.21, 3.21], "W": [2.61, 2.61, 2.61, 2.61, 2.61]}, "next_atom_beyond_those_A": 4.12, "Voronoi_volume_A3": 13.4}, "nearest_atom_to_that_site_now_A": 1.65, "C_to_that_A": 1.65, "over_the_lowest_form_eV": {"r²SCAN": 0.6}}, {"form": "D", "C": {"neighbours_A": {"Si": [2.17], "W": [2.32, 2.37, 2.38, 2.38]}, "next_atom_beyond_those_A": 2.79, "Voronoi_volume_A3": 13.5, "from_the_nearest_Si_site_A": 0.46, "Bader_charge_e": -1.24}, "emptiest_Si_site_before_it_was_emptied": {"neighbours_A": {"Si": [2.58, 2.63, 2.63, 2.63, 2.63, 3.21, 3.21, 3.21, 3.21], "W": [2.61, 2.61, 2.61, 2.61, 2.61]}, "next_atom_beyond_those_A": 4.12, "Voronoi_volume_A3": 13.4}, "nearest_atom_to_that_site_now_A": 2.45, "C_to_that_A": 2.87, "over_the_lowest_form_eV": {"r²SCAN": 1.43}}], "main_hops": [{"hop": 1, "between_forms": ["D", "C"], "atoms_that_move_A": [["C", 1.87]], "C_at_the_top": {"neighbours_A": {"W": [2.2, 2.52, 2.54, 2.74, 2.86], "Si": [2.49, 2.6, 2.62, 2.93, 2.94, 2.95]}, "next_atom_beyond_those_A": 3.41, "Voronoi_volume_A3": 14.3, "Bader_charge_e": -1.01}, "top_over_its_two_ends_eV": {"r²SCAN": [0.07, 0.91]}, "top_over_the_lowest_form_eV": {"r²SCAN": 1.51}}, {"hop": 2, "between_forms": ["C", "B"], "atoms_that_move_A": [["Si", 2.72]], "Si_at_the_top": {"neighbours_A": {"C": [1.92], "Si": [2.29, 2.41], "W": [2.4, 2.42, 2.59]}, "next_atom_beyond_those_A": 3.1, "Voronoi_volume_A3": 13.7, "Bader_charge_e": 0.46}, "top_over_its_two_ends_eV": {"r²SCAN": [1.13, 1.24]}, "top_over_the_lowest_form_eV": {"r²SCAN": 1.73}}], "lowest_route_in_any_direction": {"hops_in_a_repeat": 8, "repeat_A": 4.54, "highest_hop": 2, "migration_barrier_eV": {"r²SCAN": 1.73, "PBEsol": 1.92, "RPBE": 1.79}}}], "at_the_interface": [{"defect": "C in place of Si, with one Si vacancy", "searched": {"PET-MAD": {"starts": 178, "forms": 221, "paths": 521}, "r²SCAN": {"forms": 31, "paths": 18, "further_tops_looked_at": 30}}, "forms": [{"form": "A", "C": {"height_A": -0.32, "neighbours_A": {"W": [2.03, 2.28, 2.28], "Si": [2.06], "Ti": [2.14, 2.31, 2.31]}, "next_atom_beyond_those_A": 2.73, "Voronoi_volume_A3": 9.6, "from_the_nearest_Si_site_A": 1.2, "Bader_charge_e": -1.85}, "emptiest_Si_site_before_it_was_emptied": {"height_A": -1.39, "neighbours_A": {"Ti": [2.46], "W": [2.46, 2.59, 2.64, 2.64], "Si": [2.47, 2.56, 2.56, 2.58, 3.05, 3.05]}, "next_atom_beyond_those_A": 3.96, "Voronoi_volume_A3": 13.0}, "nearest_atom_to_that_site_now_A": 2.0, "C_to_that_A": 4.77, "host_atoms_well_off_their_sites": 1, "over_the_lowest_form_eV": {"r²SCAN": 0.0}}, {"form": "B", "C": {"height_A": -0.4, "neighbours_A": {"Si": [1.97], "W": [2.03, 2.25, 2.27], "Ti": [2.19, 2.36, 2.37]}, "next_atom_beyond_those_A": 2.78, "Voronoi_volume_A3": 9.8, "from_the_nearest_Si_site_A": 1.23, "Bader_charge_e": -1.93}, "emptiest_Si_site_before_it_was_emptied": {"height_A": -1.39, "neighbours_A": {"Ti": [2.46], "W": [2.46, 2.59, 2.64, 2.64], "Si": [2.47, 2.56, 2.56, 2.58, 3.05, 3.05]}, "next_atom_beyond_those_A": 3.96, "Voronoi_volume_A3": 13.0}, "nearest_atom_to_that_site_now_A": 2.2, "C_to_that_A": 4.71, "host_atoms_well_off_their_sites": 1, "over_the_lowest_form_eV": {"r²SCAN": 0.02}}, {"form": "C", "C": {"height_A": -0.36, "neighbours_A": {"Si": [1.94], "Ti": [2.21, 2.24, 2.27], "W": [2.26, 2.26]}, "next_atom_beyond_those_A": 3.13, "Voronoi_volume_A3": 12.3, "from_the_nearest_Si_site_A": 1.18, "Bader_charge_e": -1.92}, "emptiest_Si_site_before_it_was_emptied": {"height_A": -1.37, "neighbours_A": {"Ti": [2.47], "Si": [2.48, 2.6, 2.6, 2.6, 3.06, 3.06], "W": [2.48, 2.57, 2.62, 2.62]}, "next_atom_beyond_those_A": 3.95, "Voronoi_volume_A3": 13.2}, "nearest_atom_to_that_site_now_A": 2.29, "C_to_that_A": 4.73, "over_the_lowest_form_eV": {"r²SCAN": 0.04}}, {"form": "D", "C": {"height_A": -0.38, "neighbours_A": {"Si": [1.84], "Ti": [2.01, 2.36, 2.42], "W": [2.15, 2.28]}, "next_atom_beyond_those_A": 2.75, "Voronoi_volume_A3": 11.2, "from_the_nearest_Si_site_A": 1.34, "Bader_charge_e": -2.11}, "emptiest_Si_site_before_it_was_emptied": {"height_A": -1.39, "neighbours_A": {"Ti": [2.46], "W": [2.46, 2.59, 2.64, 2.64], "Si": [2.47, 2.56, 2.56, 2.58, 3.05, 3.05]}, "next_atom_beyond_those_A": 3.96, "Voronoi_volume_A3": 13.0}, "nearest_atom_to_that_site_now_A": 2.07, "C_to_that_A": 4.71, "over_the_lowest_form_eV": {"r²SCAN": 0.33}}, {"form": "E", "C": {"height_A": -0.38, "neighbours_A": {"Si": [1.93, 2.04], "Ti": [2.17, 2.28, 2.39], "W": [2.26, 2.29]}, "next_atom_beyond_those_A": 2.78, "Voronoi_volume_A3": 9.7, "from_the_nearest_Si_site_A": 1.26, "Bader_charge_e": -2.2}, "emptiest_Si_site_before_it_was_emptied": {"height_A": -1.09, "neighbours_A": {"W": [2.6, 2.6, 2.64, 2.68], "Si": [2.6, 2.65, 2.69, 2.69], "Ti": [2.7, 2.7]}, "next_atom_beyond_those_A": 3.25, "Voronoi_volume_A3": 14.3}, "nearest_atom_to_that_site_now_A": 0.87, "C_to_that_A": 3.65, "host_atoms_well_off_their_sites": 2, "over_the_lowest_form_eV": {"r²SCAN": 1.08}}, {"form": "F", "C": {"height_A": -0.18, "neighbours_A": {"Si": [1.9], "Ti": [2.05, 2.13, 2.43], "W": [2.08]}, "next_atom_beyond_those_A": 2.9, "Voronoi_volume_A3": 12.7, "from_the_nearest_Si_site_A": 1.46, "Bader_charge_e": -1.93}, "emptiest_Si_site_before_it_was_emptied": {"height_A": -1.06, "neighbours_A": {"Si": [2.56, 2.59, 2.69, 2.69], "W": [2.57, 2.6, 2.68, 2.7], "Ti": [2.69, 2.69]}, "next_atom_beyond_those_A": 3.27, "Voronoi_volume_A3": 14.2}, "nearest_atom_to_that_site_now_A": 2.19, "C_to_that_A": 2.19, "over_the_lowest_form_eV": {"r²SCAN": 1.11}}], "main_hops": [{"hop": 1, "between_forms": ["F", "C"], "atoms_that_move_A": [["C", 2.8]], "C_at_the_top": {"height_A": -0.77, "neighbours_A": {"W": [2.17, 2.27], "Ti": [2.22, 2.54], "Si": [2.4]}, "next_atom_beyond_those_A": 2.85, "Voronoi_volume_A3": 13.0, "Bader_charge_e": -1.3}, "top_over_its_two_ends_eV": {"r²SCAN": [0.88, 1.96]}, "top_over_the_lowest_form_eV": {"r²SCAN": 2.0}}, {"hop": 2, "between_forms": ["E", "D"], "atoms_that_move_A": [["Si", 2.41], ["W", 1.77]], "Si_at_the_top": {"height_A": -0.97, "neighbours_A": {"C": [2.25], "W": [2.3, 2.31, 2.5, 2.59], "Ti": [2.44]}, "next_atom_beyond_those_A": 3.02, "Voronoi_volume_A3": 13.7, "Bader_charge_e": -0.07}, "top_over_its_two_ends_eV": {"r²SCAN": [0.94, 1.69]}, "top_over_the_lowest_form_eV": {"r²SCAN": 2.02}}], "lowest_route_along_[-111]": {"hops_in_a_repeat": 30, "repeat_A": {"[-111]": 4.57, "the normal to [-111]": 7.85}, "highest_hop": 2, "migration_barrier_eV": {"r²SCAN": 2.02, "PBEsol": 2.13, "RPBE": 1.96}}, "lowest_route_along_the_normal_to_[-111]": {"hops_in_a_repeat": 30, "repeat_A": {"[-111]": 4.57, "the normal to [-111]": 7.85}, "highest_hop": 2, "migration_barrier_eV": {"r²SCAN": 2.02, "PBEsol": 2.13, "RPBE": 1.96}}}], "result": {"in the perfect crystal": {"migration_barrier_eV": {"r²SCAN": 1.73, "PBEsol": 1.92, "RPBE": 1.79}}, "along [-111]": {"migration_barrier_eV": {"r²SCAN": 2.02, "PBEsol": 2.13, "RPBE": 1.96}}, "along the normal to [-111]": {"migration_barrier_eV": {"r²SCAN": 2.02, "PBEsol": 2.13, "RPBE": 1.96}}, "segregation_energy_eV_negative_if_bound": {"r²SCAN": -1.3, "PBEsol": -1.22, "RPBE": -1.07}, "easiest_top_over_the_lowest_state_in_the_perfect_crystal_eV": {"r²SCAN": 0.72, "PBEsol": 0.91, "RPBE": 0.89}, "easiest_direction_less_the_perfect_crystal_eV": {"r²SCAN": 0.29, "PBEsol": 0.2, "RPBE": 0.17}, "agreement": "The methods agree on the sign. In r²SCAN, PBEsol and RPBE the migration barrier is higher along the interface. They span 0.12 eV, or 41% of the largest.", "with_the_segregation_energy_counted": {"about": "That difference plus the segregation energy is the change in the activation energy of the flux that this defect carries, while it's dilute and in equilibrium with the perfect crystal. A strongly bound one soon fills its sites, and then gains less. Another defect may carry more.", "easiest_direction_less_the_perfect_crystal_eV": {"r²SCAN": -1.01, "PBEsol": -1.01, "RPBE": -0.9}, "agreement": "The methods agree on the sign. In r²SCAN, PBEsol and RPBE that flux has a lower activation energy along the interface. They span 0.11 eV, or 11% of the largest."}, "log10_rates": {"about": "The common logarithm of (kT/h) exp(−E/kT), per second, with that migration barrier as E. The prefactor is assumed, and entropies and correlation are left out, so it may be off by a few powers of ten. It's for a defect that is already there.", "at_100_C": {"easiest direction": {"r²SCAN": -14.4, "PBEsol": -15.9, "RPBE": -13.6, "spread": 2.3}, "perfect crystal": {"r²SCAN": -10.5, "PBEsol": -13.0, "RPBE": -11.3, "spread": 2.5}}, "at_400_C": {"easiest direction": {"r²SCAN": -2.0, "PBEsol": -2.8, "RPBE": -1.5, "spread": 1.3}, "perfect crystal": {"r²SCAN": 0.2, "PBEsol": -1.2, "RPBE": -0.3, "spread": 1.4}}}}, "structures": {"of": "C in place of Si, with one Si vacancy, at the interface, relaxed in r²SCAN", "cell_A": [[9.0291, 0.0, 0.0], [4.4596, 7.8509, 0.0], [1.1133, 0.648, 23.2139]], "interface_at_z_A": 11.61, "symbols": "W W W W N N N N N N N N N Ti Ti Ti Ti Ti Ti Ti Ti Ti Si Si Si Si Si Si Si Si W W W W W W W W W W W W W W W W W W W W Ti Ti Ti Ti Ti Ti Ti Ti Ti N N N N N N N N N Ti Ti Ti Ti Ti Ti Ti Ti Ti N N N N N N N N N Ti Ti Ti Ti Ti Ti Ti Ti Ti Si Si Si Si Si Si Si Si Si Si Si Si Si Si Si Si Si Si Si Si Si Si Si Si Si Si Si Si Si Si Si Si Si Si Si Si Si Si C", "lowest_form_A": [[2.15, 1.26, 22.36], [6.65, 1.26, 22.34], [4.37, 5.17, 22.34], [8.89, 5.18, 22.28], [10.4, 6.06, 18.76], [7.42, 0.82, 18.83], [8.9, 3.42, 18.77], [4.37, 6.05, 18.83], [1.39, 0.82, 18.82], [2.88, 3.44, 18.83], [7.36, 6.06, 18.77], [4.41, 0.82, 18.83], [5.9, 3.44, 18.82], [8.89, 5.18, 19.73], [10.36, 7.77, 19.97], [7.42, 2.59, 19.98], [11.87, 5.18, 19.97], [13.38, 7.79, 20.06], [10.4, 2.57, 19.94], [5.91, 5.18, 19.98], [7.37, 7.78, 19.94], [4.42, 2.57, 20.03], [4.37, 2.55, 22.5], [11.16, 3.83, 22.22], [8.94, 2.5, 22.19], [6.61, 3.85, 22.22], [6.58, 6.55, 22.19], [13.4, 7.81, 22.52], [11.2, 6.52, 22.19], [8.84, 7.82, 22.22], [6.64, 6.49, 1.35], [11.14, 6.49, 1.38], [4.42, 2.58, 1.38], [8.92, 2.58, 1.35], [7.8, 4.54, 3.62], [3.27, 4.54, 3.64], [5.56, 0.61, 3.64], [1.05, 0.61, 3.65], [8.94, 2.58, 5.91], [4.42, 2.58, 5.88], [11.19, 6.52, 5.95], [6.66, 6.51, 5.91], [1.12, 0.66, 8.19], [5.56, 0.66, 8.25], [3.31, 4.51, 8.25], [7.78, 4.53, 8.11], [6.74, 6.33, 10.41], [11.08, 6.45, 10.44], [5.91, 3.45, 10.36], [8.83, 2.74, 10.41], [4.39, 2.56, 12.62], [5.9, 5.12, 12.79], [7.34, 7.81, 12.75], [7.37, 2.61, 12.79], [8.83, 5.15, 12.73], [10.37, 7.79, 12.84], [10.41, 2.53, 12.75], [11.89, 5.18, 12.84], [13.34, 7.77, 12.59], [5.86, 1.69, 13.9], [7.37, 4.29, 14.01], [8.86, 6.92, 13.9], [8.89, 1.66, 13.89], [10.39, 4.29, 13.9], [11.89, 6.92, 13.92], [2.9, 1.69, 13.88], [4.37, 4.27, 13.9], [5.84, 6.92, 13.89], [4.38, 0.82, 15.12], [5.85, 3.41, 15.11], [7.39, 6.05, 15.1], [7.42, 0.81, 15.12], [8.91, 3.44, 15.1], [10.36, 6.04, 15.1], [1.36, 0.8, 15.09], [2.87, 3.41, 15.12], [4.36, 6.06, 15.12], [10.38, 7.8, 16.36], [7.39, 2.54, 16.36], [8.88, 5.17, 16.34], [13.38, 7.79, 16.36], [10.41, 2.54, 16.35], [11.91, 5.18, 16.36], [7.34, 7.8, 16.35], [4.39, 2.56, 16.38], [5.86, 5.18, 16.36], [8.88, 6.94, 17.57], [5.9, 1.69, 17.65], [7.36, 4.29, 17.57], [11.88, 6.92, 17.6], [8.92, 1.69, 17.6], [10.42, 4.3, 17.56], [5.87, 6.93, 17.6], [2.9, 1.69, 17.62], [4.38, 4.3, 17.65], [8.89, 7.8, 1.35], [2.14, 1.25, 1.4], [13.42, 7.82, 1.41], [6.68, 1.27, 1.35], [6.67, 3.89, 1.3], [4.39, 5.19, 1.35], [11.17, 3.88, 1.35], [8.9, 5.19, 1.3], [10.05, 5.85, 3.66], [7.77, 7.15, 3.64], [5.54, 5.85, 3.64], [12.28, 7.15, 3.66], [7.82, 1.93, 3.64], [5.54, 3.23, 3.63], [3.3, 1.93, 3.63], [10.05, 3.23, 3.64], [11.2, 3.89, 5.94], [8.91, 5.19, 5.9], [6.69, 3.9, 5.85], [4.4, 5.2, 5.93], [13.44, 7.82, 5.95], [6.69, 1.27, 5.93], [8.91, 7.83, 5.94], [2.18, 1.27, 5.96], [3.33, 1.95, 8.24], [10.08, 3.24, 8.24], [7.84, 1.93, 8.24], [5.55, 3.23, 7.96], [5.54, 5.87, 8.24], [12.35, 7.19, 8.36], [10.1, 5.88, 8.14], [7.79, 7.17, 8.23], [8.91, 7.92, 10.59], [15.05, 8.76, 10.7], [6.98, 1.05, 10.65], [4.36, 5.56, 10.65], [11.28, 3.85, 10.59], [8.97, 5.23, 10.17], [7.48, 4.36, 11.28]], "top_of_the_easiest_route_A": [[2.15, 1.26, 22.36], [6.65, 1.26, 22.34], [4.37, 5.17, 22.34], [8.89, 5.18, 22.28], [10.4, 6.06, 18.76], [7.42, 0.82, 18.83], [8.9, 3.42, 18.77], [4.37, 6.05, 18.83], [1.39, 0.82, 18.82], [2.88, 3.44, 18.83], [7.36, 6.06, 18.77], [4.41, 0.82, 18.83], [5.9, 3.44, 18.82], [8.89, 5.18, 19.73], [10.36, 7.77, 19.97], [7.42, 2.59, 19.98], [11.87, 5.18, 19.97], [13.38, 7.79, 20.06], [10.4, 2.57, 19.94], [5.91, 5.18, 19.98], [7.37, 7.78, 19.94], [4.42, 2.57, 20.03], [4.37, 2.55, 22.5], [11.16, 3.83, 22.22], [8.94, 2.5, 22.19], [6.61, 3.85, 22.22], [6.58, 6.55, 22.19], [13.4, 7.81, 22.52], [11.2, 6.52, 22.19], [8.84, 7.82, 22.22], [6.64, 6.48, 1.35], [11.14, 6.48, 1.38], [4.42, 2.57, 1.38], [8.92, 2.56, 1.35], [7.78, 4.52, 3.63], [3.26, 4.52, 3.65], [5.55, 0.58, 3.65], [1.03, 0.59, 3.66], [8.93, 2.55, 5.91], [4.41, 2.54, 5.88], [11.15, 6.48, 5.98], [6.64, 6.48, 5.9], [1.1, 0.63, 8.16], [5.54, 0.61, 8.27], [3.3, 4.48, 8.21], [7.74, 4.49, 8.15], [6.62, 6.52, 10.39], [11.01, 6.31, 10.46], [5.63, 3.57, 10.37], [8.91, 2.58, 10.4], [4.39, 2.56, 12.62], [5.89, 5.16, 12.76], [7.36, 7.83, 12.78], [7.39, 2.59, 12.76], [8.99, 5.22, 12.78], [10.39, 7.8, 12.82], [10.43, 2.63, 12.69], [11.87, 5.17, 12.82], [13.38, 7.81, 12.58], [5.88, 1.71, 13.89], [7.4, 4.32, 13.89], [8.88, 6.97, 13.92], [8.91, 1.69, 13.88], [10.42, 4.3, 14.0], [11.91, 6.94, 13.91], [2.9, 1.71, 13.89], [4.38, 4.29, 13.89], [5.85, 6.94, 13.89], [4.41, 0.84, 15.12], [5.88, 3.43, 15.1], [7.39, 6.05, 15.1], [7.43, 0.82, 15.11], [8.89, 3.45, 15.1], [10.37, 6.08, 15.12], [1.37, 0.83, 15.08], [2.89, 3.43, 15.11], [4.38, 6.08, 15.12], [10.39, 7.82, 16.36], [7.4, 2.55, 16.35], [8.89, 5.18, 16.34], [13.39, 7.8, 16.35], [10.42, 2.55, 16.35], [11.92, 5.19, 16.36], [7.35, 7.81, 16.34], [4.4, 2.57, 16.38], [5.87, 5.19, 16.35], [8.88, 6.95, 17.57], [5.9, 1.69, 17.64], [7.37, 4.3, 17.56], [11.88, 6.93, 17.61], [8.92, 1.69, 17.6], [10.42, 4.3, 17.56], [5.87, 6.93, 17.6], [2.9, 1.7, 17.63], [4.38, 4.3, 17.65], [8.89, 7.79, 1.35], [2.14, 1.24, 1.4], [13.42, 7.8, 1.42], [6.67, 1.25, 1.35], [6.66, 3.88, 1.3], [4.39, 5.18, 1.35], [11.17, 3.87, 1.35], [8.9, 5.18, 1.3], [10.03, 5.83, 3.67], [7.76, 7.12, 3.64], [5.53, 5.83, 3.64], [12.26, 7.12, 3.67], [7.81, 1.91, 3.64], [5.53, 3.21, 3.63], [3.29, 1.9, 3.64], [10.03, 3.21, 3.64], [11.18, 3.86, 5.94], [8.89, 5.16, 5.93], [6.68, 3.87, 5.88], [4.39, 5.17, 5.93], [13.41, 7.79, 5.96], [6.68, 1.23, 5.94], [8.9, 7.79, 5.94], [2.15, 1.24, 5.95], [3.3, 1.9, 8.18], [10.05, 3.21, 8.2], [7.84, 1.85, 8.26], [5.56, 3.17, 7.98], [5.51, 5.85, 8.23], [12.29, 7.12, 8.32], [7.77, 7.12, 8.24], [8.9, 7.84, 10.58], [1.67, 1.0, 10.7], [6.85, 1.11, 10.6], [7.96, 4.67, 10.63], [4.32, 5.8, 10.63], [11.86, 3.67, 10.57], [10.0, 5.78, 8.26], [14.6, 12.32, 11.17]]}, "run_times": ["search for forms and paths on the learned potential PET-MAD (134 atoms): 7,277 s on 16 vCPUs (AMD EPYC).", "force constants on the learned potential PET-MAD, from which DFT's optimiser starts, 14 runs (134 atoms): 40 to 171 s each on 8 vCPUs (AMD EPYC, Intel Xeon).", "r²SCAN relaxations of forms, paths and saddles in the DFT code, 15 runs (134 atoms): 35 to 215 s each on one H100.", "search for forms and paths on the learned potential PET-MAD, 24 runs (80 to 134 atoms): 2 to 934 s each on 8 vCPUs (AMD EPYC, Intel Xeon).", "r²SCAN single point, with a search for lower electronic states, in the DFT code, 10 runs (134 to 432 atoms): 38 to 95 s each on one H100.", "PBEsol stresses of the perfect crystal, for its lattice, in the DFT code (3 atoms): 22 s on 16 vCPUs (AMD EPYC).", "PBEsol single point, with a search for lower electronic states, in the DFT code, 6 runs (134 to 432 atoms): 23 to 41 s each on one H100.", "RPBE stresses of the perfect crystal, for its lattice, in the DFT code (3 atoms): 25 s on 16 vCPUs (AMD EPYC).", "RPBE single point, with a search for lower electronic states, in the DFT code, 6 runs (134 to 432 atoms): 23 to 38 s each on one H100.", "r²SCAN single point, with a search for lower electronic states, in the DFT code (135 atoms): 47 s on one H200.", "PBEsol single point, with a search for lower electronic states, in the DFT code (135 atoms): 23 s on one H200.", "RPBE single point, with a search for lower electronic states, in the DFT code (135 atoms): 27 s on one H200.", "r²SCAN relaxations of forms, paths and saddles in the DFT code, 16 runs (80 atoms): 75 to 1,107 s each on 8 vCPUs (AMD EPYC, AMD EPYC 9755).", "r²SCAN single point, with a search for lower electronic states, in the DFT code, 9 runs (80 to 81 atoms): 260 to 451 s each on 8 vCPUs (AMD EPYC, AMD EPYC 9755, Intel Xeon).", "PBEsol single point, with a search for lower electronic states, in the DFT code, 5 runs (80 to 81 atoms): 129 to 216 s each on 8 vCPUs (AMD EPYC, AMD EPYC 9755).", "RPBE single point, with a search for lower electronic states, in the DFT code, 5 runs (80 to 81 atoms): 112 to 215 s each on 8 vCPUs (AMD EPYC, AMD EPYC 9755).", "r²SCAN relaxation (80 atoms): 115 s on 8 vCPUs (Intel Xeon).", "r²SCAN relaxation (431 atoms): 16 s on one H100."]}